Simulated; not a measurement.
{"formula": "Ca6N2Se3", "space_group": "R-3c", "property": "orbital make-up of the electronic states", "method": {"name": "r²SCAN, with Löwdin's projections of the states", "program": "our DFT code", "known_error": "In our tests on 61 crystals, our DFT code and VASP agreed within 0.05 eV on a centre and 1 point on a share nine times in ten, but another choice of orbitals often changes a share by 10 to 60% of itself, and typically moves a centre by 0.1 eV, or by 0.3 for an early metal's d and 0.7 for a metal's p."}, "notes": ["Our DFT code projects the states on free atoms' orbitals, made orthogonal by Löwdin's method, and our own script averages over energy, so counts and shares are approximate.", "A shell's centre is the mean energy of the middle 80% of its filled states, over all its element's atoms, and its marks are the means around their 10% and 90% points. Its count includes its share of the bonds, so a formally empty shell has one too.", "What a shell has below the lowest energy that is counted, as in the 2s bands of N, O and F, is left out, so its count can be short.", "Energies are from the valence-band top, and states are counted down to −12 eV. A shell may have gaps between its marks, so its centre is a mean and needn't be a level. Weight in a distant band can pull a mark far out, and the centre too.", "The shares of the highest filled and the lowest empty state are means over any states that are degenerate with them. Those within 0.3 eV can differ, since a flatter band nearby can outweigh that state.", "The empty d shell of Ca is projected on for the shares, and not for the counts.", "The d shell of Ca is wide enough to take in part of the neighbours' states, so its weight in the filled states can be too high.", "These states are calculated without spin–orbit coupling, which would split Se 4p.", "The remaining notes are on the crystal's structure and ground state.", "The gap in r²SCAN is typically 20 to 30% too narrow, by our tests."], "caution": "Some of these results are doubtful; see the notes after them.", "structure": {"cell": {"a": 11.372, "c": 12.855}, "sites": [["Ca", "36f", 0.0219, 0.1667, 0.3822], ["N", "6a", 0, 0, 0.25], ["N", "6b", 0, 0, 0], ["Se", "18e", 0.3741, 0, 0.25]], "relaxed_in": "r²SCAN", "starting_structure": "a guess, made by putting other elements into another crystal's structure, and relaxing or resizing it with learned potentials"}, "values": {"filled_shells": {"N 2p": {"electrons_per_atom": 4.9, "centre_eV": -1.0, "lower_mark_eV": -1.9, "upper_mark_eV": -0.5}, "Se 4p": {"electrons_per_atom": 5.4, "centre_eV": -2.75, "lower_mark_eV": -3.6, "upper_mark_eV": -1.8}}, "shares_within_0.3_eV_of_the_valence_band_top_percent": {"N 2p": 73, "Ca 3d": 19, "Se 4p": 5, "the rest": 2}, "shares_within_0.3_eV_of_the_conduction_band_bottom_percent": {"Ca 3d": 57, "N 2p": 2, "Se 4p": 1, "the rest": 40}, "shares_of_the_highest_filled_state_percent": {"N 2p": 72, "Se 4p": 15, "Ca 3d": 12, "the rest": 1}, "shares_of_the_lowest_empty_state_percent": {"Ca 3d": 18, "the rest": 82}}, "ground_state": {"method": "r²SCAN", "program": "our DFT code", "energy_above_hull_meV_per_atom": 0, "magnetic_order": "none"}, "notes_on_the_results": {"notes": ["The rest of the states lies in shells that aren't named, such as most elements' outer s, or in no orbital, as between the atoms. At the conduction-band bottom it is so large that the named shells are a poor description. Most metals' empty p shells aren't projected on, so their neighbours' counts and shares take in part of that weight."]}, "run_times": {"this_property": ["Our DFT code, r²SCAN single point with density of states, 2 runs (22 atoms, 4×4×4 k-mesh, 7×7×7 k-mesh for the density of states): 37 to 41 s each on 16 vCPUs (AMD EPYC).", "Of these, the runs added for the analysis of the shells (methods run: r²SCAN) used 11 vCPU-minutes.", "Of these, the runs added for the analysis of the band edges (methods run: r²SCAN) used 9.9 vCPU-minutes.", "A calculation may also rest on runs that weren't added for it."]}}